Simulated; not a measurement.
{"material": "amorphous Si₇₃Al₂₇ oxide", "family": "silicate, aluminate and oxynitride glasses", "design": {"Al": 27, "Mg": 0, "Sr": 0, "La": 0, "Y": 0, "Sc": 0, "Ta": 0, "Ti": 0, "nitrogen": 0}, "nominal_atomic_percent": {"Si": 25.48, "Al": 9.42, "O": 65.1}, "method": "One small cell of this glass, which a learned potential quenched from the melt. r²SCAN in the DFT code relaxed the atoms without spin, in a cell whose volume the potential had set, and HSE06 was run on the result. A gap lies between a cell's highest filled and lowest empty levels at Γ, so tail and defect states count. The formation energy is from the elements' crystals and O₂ and N₂ molecules, with no correction. The quench is many orders of magnitude faster than any real melt's, and the glass has no hydrogen or pores, so a deposited film may be denser or lighter. This composition may crystallise or unmix when it is really melted.", "check_against_measurements": "None of these values has been checked against measurements.", "atoms_in_the_cell": {"Al": 8, "O": 52, "Si": 20}, "shows_crystalline_order": false, "formation_energy_ev_per_atom": -2.936, "r2scan_gap_ev": 4.653, "hse06_gap_ev": 5.78, "relaxation": {"converged": true, "steps": 5, "energy_change_ev": -0.077, "largest_force_left_ev_per_angstrom": 0.039}, "structure_from_the_learned_potential": {"cubic_cell_side_angstrom": 10.502, "positions_angstrom": {"Al": [[2.24, 5.735, 8.463], [9.78, 9.682, 4.585], [3.254, 4.186, 4.172], [7.721, 4.961, 3.977], [6.705, 7.533, 8.567], [7.764, 1.542, 1.078], [3.664, 4.419, 10.263], [7.519, 8.092, 4.404]], "O": [[3.155, 4.161, 8.494], [10.173, 8.143, 5.404], [4.855, 6.11, 6.57], [9.907, 6.756, 0.441], [3.915, 8.222, 5.568], [0.274, 2.956, 5.638], [0.79, 5.305, 9.217], [7.76, 9.206, 5.709], [9.171, 4.031, 3.768], [3.419, 9.714, 7.584], [6.741, 4.617, 5.341], [1.038, 10.005, 1.079], [4.542, 7.036, 1.55], [7.415, 0.811, 7.512], [4.503, 3.699, 3.055], [9.571, 0.559, 5.616], [8.398, 6.544, 4.592], [8.449, 9.11, 3.285], [7.091, 7.774, 1.535], [8.348, 7.859, 8.979], [5.415, 10.497, 5.875], [6.942, 5.797, 7.82], [5.409, 7.617, 9.66], [0.358, 5.566, 4.99], [10.491, 4.246, 1.086], [9.863, 1.755, 7.914], [3.255, 3.47, 5.788], [2.363, 6.564, 6.984], [9.329, 1.123, 1.741], [1.228, 1.896, 1.905], [6.866, 2.805, 1.942], [1.449, 3.925, 3.398], [1.943, 0.301, 9.312], [6.936, 10.502, 1.454], [8.052, 3.465, 7.607], [0.416, 10.333, 3.471], [2.994, 8.639, 10.464], [5.202, 4.264, 0.481], [0.46, 8.603, 9.434], [2.539, 3.895, 0.91], [5.381, 3.643, 7.355], [9.341, 5.897, 6.996], [9.031, 9.166, 0.637], [8.802, 4.929, 9.554], [3.241, 5.891, 4.463], [7.945, 1.885, 9.857], [1.473, 0.858, 6.728], [5.997, 8.837, 7.451], [6.535, 5.349, 2.555], [3.641, 1.752, 7.849], [3.293, 6.152, 9.889], [5.983, 7.572, 3.826]], "Si": [[0.29, 0.568, 2.063], [1.616, 9.487, 10.2], [4.552, 9.278, 6.566], [3.492, 6.661, 5.83], [0.02, 1.534, 6.43], [8.437, 4.989, 7.999], [7.855, 9.232, 1.72], [5.951, 6.959, 2.344], [5.964, 4.97, 6.668], [6.845, 10.134, 6.621], [3.81, 3.231, 7.267], [8.294, 1.972, 8.311], [0.107, 4.052, 4.469], [1.271, 3.472, 1.741], [10.183, 5.272, 10.356], [9.53, 8.084, 10.059], [9.788, 6.61, 5.579], [5.691, 3.881, 1.969], [2.562, 0.561, 7.862], [4.088, 7.454, 0.02]]}}, "structure_relaxed_by_dft": {"cubic_cell_side_angstrom": 10.502, "positions_angstrom": {"Al": [[2.222, 5.745, 8.462], [9.832, 9.679, 4.553], [3.252, 4.201, 4.163], [7.71, 4.961, 3.971], [6.699, 7.534, 8.592], [7.785, 1.561, 1.084], [3.654, 4.437, 10.278], [7.519, 8.099, 4.406]], "O": [[3.161, 4.173, 8.502], [10.21, 8.138, 5.397], [4.828, 6.074, 6.608], [9.905, 6.722, 0.455], [3.949, 8.206, 5.593], [0.244, 2.934, 5.618], [0.779, 5.276, 9.21], [7.759, 9.167, 5.745], [9.157, 4.027, 3.759], [3.407, 9.721, 7.564], [6.699, 4.625, 5.319], [1.037, 10.011, 1.06], [4.53, 7.04, 1.562], [7.416, 0.813, 7.516], [4.498, 3.721, 3.043], [9.568, 0.531, 5.604], [8.401, 6.54, 4.596], [8.454, 9.122, 3.293], [7.064, 7.809, 1.534], [8.347, 7.837, 9.009], [5.427, 10.487, 5.893], [6.947, 5.791, 7.816], [5.393, 7.582, 9.669], [0.359, 5.55, 5.005], [10.468, 4.199, 1.07], [9.863, 1.746, 7.896], [3.242, 3.507, 5.794], [2.347, 6.569, 6.978], [9.355, 1.138, 1.73], [1.272, 1.896, 1.892], [6.874, 2.83, 1.949], [1.439, 3.924, 3.398], [1.903, 0.296, 9.279], [6.956, 0.023, 1.438], [8.075, 3.475, 7.576], [0.458, 10.358, 3.462], [3.007, 8.665, 10.449], [5.204, 4.256, 0.463], [0.469, 8.564, 9.458], [2.532, 3.945, 0.934], [5.382, 3.612, 7.355], [9.354, 5.908, 7.002], [9.053, 9.152, 0.654], [8.799, 4.911, 9.549], [3.253, 5.904, 4.466], [7.957, 1.922, 9.849], [1.474, 0.86, 6.689], [5.998, 8.841, 7.479], [6.519, 5.363, 2.552], [3.624, 1.758, 7.853], [3.256, 6.167, 9.909], [5.987, 7.565, 3.84]], "Si": [[0.319, 0.58, 2.048], [1.613, 9.491, 10.193], [4.563, 9.282, 6.578], [3.495, 6.657, 5.842], [0.007, 1.51, 6.412], [8.447, 4.994, 7.993], [7.856, 9.252, 1.72], [5.943, 6.981, 2.35], [5.964, 4.952, 6.676], [6.854, 10.126, 6.635], [3.804, 3.239, 7.267], [8.304, 1.982, 8.308], [0.095, 4.046, 4.466], [1.268, 3.469, 1.734], [10.179, 5.247, 10.357], [9.541, 8.061, 10.09], [9.795, 6.616, 5.57], [5.684, 3.888, 1.958], [2.546, 0.561, 7.841], [4.07, 7.456, 0.034]]}}, "run_times": ["a learned potential's quench at 7 K/ps in LAMMPS, 4 melts to a run, 4 runs (401 atoms): 2,966 to 3,001 s each on 4 vCPUs (AMD EPYC).", "a learned potential's quench of 6 small cells in LAMMPS (80 atoms): 197 s on 4 vCPUs (Intel Xeon).", "r²SCAN relaxation, 6 runs (78 to 83 atoms): 14 to 41 s each on 16 vCPUs (AMD EPYC, Intel Xeon).", "r²SCAN single point, 6 runs (78 to 83 atoms): 5 to 10 s each on 16 vCPUs (AMD EPYC).", "HSE06 single point, 6 runs (78 to 83 atoms): 11 to 22 s each on 16 vCPUs (AMD EPYC, Intel Xeon)."]}